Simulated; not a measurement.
{"film": "amorphous In–Zn oxide (In:Zn = 1:1)", "defect": "a doubly ionised oxygen vacancy", "series": "Oxygen vacancies in whole cells of amorphous In–Ga–Zn oxides, from film to film", "method": "Plane-wave PAW DFT in our DFT code, at the one k-point (¼, ¼, ¼) and at the film's own fixed lattice. r²SCAN found the structures, with the middle of a smooth cutoff at 330 eV in the searches and then at 540 eV. HSE06, DD-PBE0 and HISS are single points at those structures, at 510 eV. DD-PBE0 has 1/ε∞ = 0.248 of exact exchange, by the film's calculated ε∞, and HISS is a double range-separated hybrid. An even number of electrons was relaxed without spin, and then tested for a lower magnetic state in r²SCAN, but not in the hybrids. \"HSE06, relaxed\" has each structure converged again in HSE06. The search alone was at the k-point (½, ½, ½). A site is named by the metals about its O in the perfect film. A vacancy's site is the O's place that is left over when all O are matched to those by the least movement. The vacancy was relaxed at every O, and again with each near O halfway into it. Further starts came from a learned potential, which relaxed nine hard shakes at every O, and annealed the 16 lowest sites for 16 ps at up to 900 K. The neutral vacancy was relaxed at every O and about the lowest ionised forms, with metals drawn together, but had no anneal of its own, which may raise the level. A neutral form counts only if it keeps its electrons, though one that gives them to the conduction band may lie lower. A minimum or a hop wasn't kept if its atoms that move over 0.5 Å (16 or more, for a neutral form) form a chain across the cell, and so join their own images. A glass can relax for good when it's disturbed. So at low or limiting minima the defect was undone and the film relaxed, and any gain of over 0.05 eV was added back there, and at each minimum that is nearer to that film than to the first. That test can miss a gain, so a low site may still owe some of its depth to one. It can also find a gain that a form hadn't taken, which puts that form too high. A vacancy's O was put back in its own place and in other holes, 24 of them for the lowest sites. Hops between those minima were then tried in rounds, the likeliest to carry the flow first, by nudged elastic bands, and each saddle was converged and relaxed down both sides. It gets the lesser of their gains, and lies no lower than either. A converged elastic band also joins its own ends, at its top, and a low one that failed to was run longer, with twice the images. A band can step over a narrow saddle or a gain, or pass through a minimum or a hop that spans the cell, and so may join its ends too low. A minimum's chain across the cell was counted from the first film. But once the search had ended, up to two refused minima of charge +2 were tested further, if they lay over 0.05 eV under the lowest and had no chain as counted from a film that had relaxed for good. Each was kept if it stayed that low after more tests for a gain, and also after allowing for its change against plain vacancies in a cell four times as large. A gain that those tests found was also added back at any kept minimum that is nearer to its film than to every earlier one. The long-range barrier is the top of the lowest way that was found from a site to its own periodic image, over the cell's lowest site, without the zero-point energy. The diffusivity D is that of one defect in equilibrium on the whole periodic network, as the mean of three axes. The search aims at the lowest way in any direction, so D is often that of one channel, which repeats from cell to cell. Rates are from harmonic transition-state theory with quantum modes and no thermal expansion, times Skodje and Truhlar's tunnelling factor for a parabolic barrier. A prefactor is one saddle's rate divided by exp(−barrier/kT), so it includes the zero-point energy, which the barrier leaves out. Every method's rate has r²SCAN's prefactor, in which any other mode within 15 cm⁻¹ of zero counts as 15. The modes are the whole cell's, at the search's settings. A site's share of the time includes its vibrations' free energy, and a rate from the lowest site counts only for that site's share. Only the sites and saddles that matter most were converged at 540 eV, and have their own hybrids and modes. The rest keep the search's energies, moved as those moved on average, though a hybrid can reorder them by a few tenths of an eV. A linear fit of ours, of the hybrids' energies to interatomic distances, then picked any further minima of charge +2 that a hybrid might put under the lowest, and up to three of those were converged too. One was passed over if it lay in another relaxed film, or if its own or a neighbour's undoing showed a gain in r²SCAN, or by that fit one of over half its depth in a hybrid. No value is the fit's. It also picked saddles to converge, where their assumed heights made a hybrid's way across seem too low or too high. A step's free energy is never taken as lower than that of either end. Where unconverged minima more than halved D in that way, the weightiest were converged too. A missed hop would make D too low, and a missed deeper site too high. A real film also has rarer and deeper sites than one cell, and other defects that trap, so fewer defects should move more slowly there. A formation energy has the Fermi level at the same method's conduction edge, with the atoms at rest, counts O from ½O₂ and H from ½H₂, and has Kumagai and Oba's correction for a charge's images, as the mean over the cell's converged structures at that charge. The level is the Fermi level at which the lowest forms that were found at the two charges tie, wherever they lie in the cell. It's counted from that edge, so one in the gap is negative. D is the vacancy's, as the net flow of O that it carries, and not a tracer's. D at the edge is for the Fermi level at the conduction edge, if the ionised vacancy freely becomes the cell's lowest neutral one, which is assumed not to move. That one's hops would raise it, and a lower neutral form would lower it. It leaves out the charge +1, and the change in vibrations between those two. In, Ga and Zn count as bonded to O within 2.65, 2.35 and 2.5 Å, and to H within 2.45, 2.2 and 2.25. A bond to O is broken or made if it passes that by 0.15 Å on both sides.", "film's_making": "The film is modelled by 7 cubic, periodic and stoichiometric cells of 162 atoms, with no surface and no hydrogen of their own. A learned potential cooled each from a melt, at 10 K/ps from 1,900 to 700 K, at no pressure. 5 more of this film's cells were dropped for beginning to crystallise. r²SCAN relaxed the cells to zero pressure, though a cube keeps a shear stress of about 1 GPa, and aged them: it put a vacancy (neutral, and +2) or a proton at each O, or a hydride beside each metal atom, relaxed, undid that and relaxed again, and kept any form that was over 0.04 eV lower with no O–O or metal–metal bond. A wider search can still find lower ones. A sputtered or ALD film isn't made so, and its structure may differ.", "known_errors": "An ionised vacancy's change fills much of so small a cell, so one cell's figures are rough. In six cells of different compositions, r²SCAN's search went on with more starts at every O, about 65% more hops and a longer anneal at 1,000 K. That found a lower way across in three, by 0.10 to 0.32 eV, and moved the barrier by 0.13 eV (root mean square; 9%) and D at 300 °C by 0.9 of a decade. In 12 cells the lowest site and the two weightiest saddles were converged again in a cell eight times as large, in r²SCAN at the lower cutoff and with no new search. The heights of 19 saddles moved by 0.27 eV (root mean square; 19% of the mean barrier), and by up to 0.8, while 5 didn't converge. None of those cells was of lowered density. A minimum that is nearer to several relaxed films than to the first takes the greatest of their gains, which may be too much. At the search's own sites every method takes r²SCAN's gain, which the lowest has in about a third of the cells. Some of a site's depth in a hybrid may be a gain of the film's that r²SCAN lacks. The remaining tests were of single hops in such films. At the full cutoff and with opposite finite differences, 12 hops' r²SCAN prefactors moved by 0.08 of a decade (root mean square; 20%), but the harmonic approximation itself wasn't tested. At the same structures, 31 r²SCAN barriers differed in VASP by 0.05 eV (root mean square; 6%). Against the RPA at the same structures, 36 barriers of defects with H were on average 12% lower in r²SCAN, and 7 to 8% in HSE06 and DD-PBE0, while HISS's scattered by 12%. For 24 of bare vacancies, the root mean square difference was 5% in HSE06 and DD-PBE0, 10% in r²SCAN and 14% in HISS.", "lab_check": "We found no measured barrier or rate that is known to be this defect's, so these values are unchecked. Models of films' anneals and transistors' drift that were built on like calculations have missed their tests against measurements.", "cell": {"name": "cell 7", "atoms": "In36 Zn36 O90", "side_Å": 12.81, "film's_density_g/cm³": 6.32, "defects_per_cm³": "5e+20"}, "search": "630 relaxations and 630 tried hops gave 517 minima and 308 saddles that were kept. Of those, 7 sites and 9 tops were converged at 540 eV and kept, which in r²SCAN at 300 °C have 95% of the defect's time and 92% of the resistance. The main ones are given.", "lowest_sites": [{"site": "O 145 (In2Zn2)", "film's_change": {"furthest_move": "O by 0.91 Å", "move_over_0.5_Å": "1 O, 1 In and 1 Zn", "bonds_made": "1 In–O and 2 Zn–O"}, "over_the_lowest_eV": {"r²SCAN": 0.0, "HSE06": 0.0, "DD-PBE0": 0.0, "HISS": 0.0, "HSE06, relaxed": 0.0}, "share_of_the_defect's_time_in_r²SCAN": {"100 °C": "37%", "400 °C": "23%"}}, {"site": "O 145 (In2Zn2)", "film's_change": {"furthest_move": "O by 0.94 Å", "move_over_0.5_Å": "2 O, 2 Zn and 1 In", "bonds_broken": "2 Zn–O", "bonds_made": "1 In–O and 3 Zn–O"}, "over_the_lowest_eV": {"r²SCAN": 0.03, "HSE06": 0.14, "DD-PBE0": 0.14, "HISS": 0.25, "HSE06, relaxed": 0.13}, "share_of_the_defect's_time_in_r²SCAN": {"100 °C": "34%", "400 °C": "27%"}}], "lowest_way_across_in_r²SCAN": {"steps": 16, "sites": "O 124 (In3Zn), O 87 (In3Zn), O 148 (InZn3), O 142 (In2Zn2), O 130 (In3Zn), O 157 (InZn2), O 124 (In3Zn)"}, "limiting_steps": [{"step": "O moves into the vacancy", "top": "a saddle", "sites": ["InZn2", "In3Zn"], "O_moves_Å": 1.93, "film's_change": {"furthest_move": "O by 1.93 Å", "move_over_0.5_Å": "3 O and 3 Zn", "bonds_broken": "3 In–O and 3 Zn–O", "bonds_made": "4 Zn–O"}, "moving_O's_metals": "Zn at 1.93 Å (3 O), In at 2.10 Å (4 O), In at 2.45 Å (6 O)", "atoms_within_3.5_Å_of_the_moving_O_xyz": "O 0.00 0.00 0.00; Zn 0.19 -1.66 -0.96; In -1.42 1.46 -0.53; In 0.07 -1.34 2.05; Zn 2.24 0.84 0.96; O 2.14 -0.89 1.73; O 0.50 -2.84 0.59; Zn 1.65 0.86 -2.61; O -0.09 0.40 -3.17; O -3.00 0.89 0.80; O -0.84 2.74 1.77", "imaginary_wavenumber_cm⁻¹": 62, "over_the_lowest_site_eV": {"r²SCAN": 1.3, "HSE06": 1.44, "DD-PBE0": 1.44, "HISS": 1.58, "HSE06, relaxed": 1.42}, "prefactor_from_r²SCAN's_lowest_site_THz": {"100 °C": 27.0, "200 °C": 27.0, "300 °C": 27.0, "400 °C": 26.0}, "share_of_the_network's_resistance_in_r²SCAN": {"100 °C": "79%", "400 °C": "30%"}, "sets_the_barrier_in": ["r²SCAN", "HSE06", "DD-PBE0"]}, {"step": "O moves into the vacancy", "top": "a saddle", "sites": ["InZn2", "In3Zn"], "O_moves_Å": 2.06, "film's_change": {"furthest_move": "O by 2.06 Å", "move_over_0.5_Å": "4 O and 2 Zn", "bonds_broken": "4 In–O and 2 Zn–O", "bonds_made": "3 In–O and 3 Zn–O"}, "moving_O's_metals": "Zn at 1.92 Å (3 O), In at 2.08 Å (4 O)", "atoms_within_3.5_Å_of_the_moving_O_xyz": "O 0.00 0.00 0.00; Zn -0.08 -1.82 -0.62; In -1.45 1.44 -0.38; Zn 1.48 0.79 -1.97; In -0.01 -1.46 2.40; O -0.16 0.42 -2.90; Zn 2.50 0.69 1.41; O 2.00 -1.07 1.91; O -0.24 -3.00 0.94; O -2.96 0.92 1.07; O 0.20 -2.65 -2.26", "imaginary_wavenumber_cm⁻¹": 114, "over_the_lowest_site_eV": {"r²SCAN": 1.45, "HSE06": 1.52, "DD-PBE0": 1.52, "HISS": 1.65, "HSE06, relaxed": 1.47}, "prefactor_from_r²SCAN's_lowest_site_THz": {"100 °C": 250.0, "200 °C": 240.0, "300 °C": 230.0, "400 °C": 230.0}, "share_of_the_network's_resistance_in_r²SCAN": {"100 °C": "8%", "400 °C": "22%"}}, {"step": "the film rearranges about the defect", "top": "a saddle", "sites": ["In3Zn", "In3Zn"], "O_moves_Å": 0.91, "film's_change": {"furthest_move": "O by 0.91 Å", "move_over_0.5_Å": "1 O and 1 Zn", "bonds_broken": "1 In–O", "bonds_made": "1 Zn–O"}, "moving_O's_metals": "In at 2.12 Å (5 O), In at 2.12 Å (5 O), In at 2.40 Å (6 O)", "atoms_within_3.5_Å_of_the_moving_O_xyz": "O 0.00 0.00 0.00; In -1.60 -1.40 0.10; In 0.46 1.22 -1.68; In 1.51 -1.29 1.35; O -0.56 -1.80 1.88; Zn -0.89 2.24 1.44; O 2.45 0.37 -1.34; O -1.54 0.83 -2.43; Zn -0.70 -0.27 3.14; O 1.28 0.20 2.99; O 0.84 2.94 1.24; Zn 2.40 -1.59 -1.71; O 2.09 -2.71 -0.11; O -3.35 -0.38 0.63", "imaginary_wavenumber_cm⁻¹": 67, "over_the_lowest_site_eV": {"r²SCAN": 1.1, "HSE06": 1.28, "DD-PBE0": 1.29, "HISS": 1.49, "HSE06, relaxed": 1.28}, "prefactor_from_r²SCAN's_lowest_site_THz": {"100 °C": 6.4, "200 °C": 5.5, "300 °C": 5.1, "400 °C": 4.9}, "share_of_the_network's_resistance_in_r²SCAN": {"100 °C": "1%", "400 °C": "14%"}}, {"step": "O moves into the vacancy", "top": "a saddle", "sites": ["In2Zn", "InZn2"], "O_moves_Å": 1.65, "film's_change": {"furthest_move": "O by 1.65 Å", "move_over_0.5_Å": "3 O, 1 Zn and 1 In", "bonds_broken": "2 In–O and 4 Zn–O", "bonds_made": "1 In–O and 2 Zn–O"}, "moving_O's_metals": "Zn at 1.97 Å (4 O), In at 2.04 Å (5 O), In at 2.58 Å (6 O)", "atoms_within_3.5_Å_of_the_moving_O_xyz": "O 0.00 0.00 0.00; Zn 1.19 1.28 -0.91; In -0.48 -0.81 1.81; In -0.56 -0.70 -2.41; Zn -0.83 2.64 0.57; O 0.48 1.13 -2.68; O 1.09 2.72 0.53; O -0.11 -2.57 -1.53; Zn 1.32 -2.71 -0.29; O -2.30 0.51 -1.96; O 0.41 0.88 2.97; O -1.39 -2.72 1.11; O 3.01 0.76 -1.52", "imaginary_wavenumber_cm⁻¹": 114, "over_the_lowest_site_eV": {"r²SCAN": 1.35, "HSE06": 1.42, "DD-PBE0": 1.42, "HISS": 1.47, "HSE06, relaxed": 1.43}, "prefactor_from_r²SCAN's_lowest_site_THz": {"100 °C": 5.4, "200 °C": 5.8, "300 °C": 6.1, "400 °C": 6.3}, "share_of_the_network's_resistance_in_r²SCAN": {"100 °C": "4%", "400 °C": "5%"}, "sets_the_barrier_in": ["HSE06, relaxed"]}, {"step": "the film rearranges about the defect", "top": "a saddle", "sites": ["In2Zn2"], "O_moves_Å": 0.88, "film's_change": {"furthest_move": "O by 0.88 Å", "move_over_0.5_Å": "1 O and 1 Zn", "bonds_broken": "1 Zn–O", "bonds_made": "1 Zn–O"}, "moving_O's_metals": "Zn at 1.88 Å (4 O), Zn at 1.92 Å (4 O), In at 2.12 Å (5 O)", "atoms_within_3.5_Å_of_the_moving_O_xyz": "O 0.00 0.00 0.00; Zn 0.74 -1.73 0.03; Zn 0.22 1.08 -1.57; In -0.91 -0.02 1.91; Zn -2.33 -0.72 -1.10; O -2.81 0.11 0.58; O -0.31 -0.40 -2.92; O -1.14 2.05 2.01; O 2.75 -1.50 -0.20; In 3.14 0.45 -0.54; O 2.17 1.15 -2.18; O 0.48 -0.62 3.32; Zn -2.65 2.06 0.75; O 0.77 -3.17 -1.26", "imaginary_wavenumber_cm⁻¹": 87, "over_the_lowest_site_eV": {"r²SCAN": 1.0, "HSE06": 1.26, "DD-PBE0": 1.27, "HISS": 1.68, "HSE06, relaxed": 1.24}, "prefactor_from_r²SCAN's_lowest_site_THz": {"100 °C": 170.0, "200 °C": 120.0, "300 °C": 92.0, "400 °C": 81.0}, "share_of_the_network's_resistance_in_r²SCAN": {"100 °C": "0%", "400 °C": "0%"}, "sets_the_barrier_in": ["HISS"]}], "long-range_barrier_eV": {"r²SCAN": 1.3, "HSE06": 1.44, "DD-PBE0": 1.44, "HISS": 1.68, "HSE06, relaxed": 1.43}, "its_range_across_methods": {"eV": 0.38, "percent_of_their_mean": 26}, "that_barrier_plus_the_lowest_site's_formation_energy_eV": {"r²SCAN": 2.62, "HSE06": 2.79, "DD-PBE0": 3.39, "HISS": 3.92, "HSE06, relaxed": 2.81}, "plainly_relaxed_vacancies_over_the_lowest_site_in_r²SCAN_eV": {"least": 0.0, "median": 1.36}, "level_(+2/0)_between_the_lowest_forms,_from_the_conduction_edge_eV": {"r²SCAN": 0.65, "HSE06": 0.48, "DD-PBE0": 0.19, "HISS": 0.19, "HSE06, relaxed": 0.46}, "diffusivity": {"100 °C": {"log10_of_D_in_cm²/s": {"r²SCAN": -18.8, "HSE06": -20.4, "DD-PBE0": -20.4, "HISS": -22.8, "HSE06, relaxed": -19.7}, "range_in_decades": 4.0, "log10_of_D_at_the_edge": "the same"}, "200 °C": {"log10_of_D_in_cm²/s": {"r²SCAN": -15.1, "HSE06": -16.3, "DD-PBE0": -16.3, "HISS": -18.3, "HSE06, relaxed": -15.8}, "range_in_decades": 3.2, "log10_of_D_at_the_edge": "the same"}, "300 °C": {"log10_of_D_in_cm²/s": {"r²SCAN": -12.7, "HSE06": -13.7, "DD-PBE0": -13.7, "HISS": -15.4, "HSE06, relaxed": -13.3}, "range_in_decades": 2.7, "log10_of_D_at_the_edge": "the same"}, "400 °C": {"log10_of_D_in_cm²/s": {"r²SCAN": -11.1, "HSE06": -11.9, "DD-PBE0": -11.9, "HISS": -13.3, "HSE06, relaxed": -11.6}, "range_in_decades": 2.2, "log10_of_D_at_the_edge": "the same"}}, "Arrhenius_fit_of_D": {"activation_energy_eV": {"r²SCAN": 1.27, "HSE06": 1.41, "DD-PBE0": 1.41, "HISS": 1.57, "HSE06, relaxed": 1.35}, "log10_of_D0_in_cm²/s": {"r²SCAN": -1.6, "HSE06": -1.4, "DD-PBE0": -1.4, "HISS": -1.6, "HSE06, relaxed": -1.4}}, "notes": ["The defect was undone at 51 minima of charge +2, and gains of up to 0.71 eV were added back at 22 of all 517. Without that, r²SCAN's barrier in the search would be 1.74 eV and not 1.29."], "run_times": ["rough r²SCAN relaxations of a search, in our DFT code (162 atoms): 34 s on 8 vCPUs (AMD EPYC).", "rough r²SCAN searches for saddles, from guesses or nudged elastic bands, with their descents, in our DFT code, 210 runs (161 atoms): 28 to 147 s each on one H200.", "rough r²SCAN relaxations of a search, in our DFT code, 189 runs (162 atoms): 8 to 38 s each on one H200.", "rough r²SCAN nudged elastic bands with twice the images, and their saddles and descents, in our DFT code, 3 runs (161 atoms): 28 to 68 s each on one H200.", "r²SCAN relaxation and single point, in our DFT code, 7 runs (161 atoms): 12 to 20 s each on one H200.", "single points in HSE06, DD-PBE0, HISS, with the search for lower states, in our DFT code, 15 runs (161 atoms): 36 to 49 s each on one H200.", "HSE06 relaxation and single point, in our DFT code, 7 runs (161 atoms): 21 to 29 s each on one H200.", "the whole cell's rough r²SCAN force constants, by finite differences, in our DFT code, 15 runs (161 atoms): 105 to 152 s each on one H200.", "r²SCAN saddle search and single point, in our DFT code, 8 runs (161 atoms): 12 to 17 s each on one H200.", "HSE06 saddle search and single point, in our DFT code, 8 runs (161 atoms): 27 to 62 s each on one H200.", "the molecule O₂ in each method, in our DFT code (2 atoms): 44 s on one H200.", "r²SCAN saddle search and single point, in our DFT code (161 atoms): 330 s on 8 vCPUs (Intel Xeon).", "single points in HSE06, DD-PBE0, HISS, with the search for lower states, in our DFT code (161 atoms): 51 s on one H100.", "HSE06 saddle search and single point, in our DFT code (161 atoms): 43 s on one H100.", "the whole cell's rough r²SCAN force constants, by finite differences, in our DFT code (161 atoms): 134 s on one H100."]}